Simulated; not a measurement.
{"series": "Local modes of N_O–N_O in hexagonal La₂O₃, by charge", "what_changes": "the charge", "about": "These values are gathered from the members' own records, and the series may have further members that aren't given here. A pair of members is compared in the methods that have both. The methods disagree on it if two put it in opposite orders, each by more than any stated margin, and it's otherwise too close to tell if one is within that margin. Signs are counted likewise. A percentage is null where the mean size is within the margin. Agreement between methods doesn't show that they're right.", "quantities": [{"quantity": "the harmonic wavenumber of the highest local vibrational mode of the defect's light atoms and their neighbours, in cm⁻¹", "methods_and_checks": ["Plane-wave PAW DFT in VASP, by finite displacements, in cells of 64 to 224 sites. Each method relaxes the defect itself, on one fixed lattice. A mode counts as local only outside the host's phonon bands, so a defect with none may still vibrate faster than one whose mode lies in a gap between them. Another method's value is for the mode that is highest in r²SCAN, though it may not be that method's own highest. It's r²SCAN's value times their ratio, which may be from a smaller cell or fewer k-points. A small v is a vacancy. For modes of heavier atoms, r²SCAN passed a check against 45 measured lines in semiconductors, with none in an oxide. It found no mode for one. Its harmonic values of the rest were 2.0% off on average and 9% at worst, and its changes between defects in one host were 8% off, with the right sign in 269 of the 270 that were over 3%. HSE06 was about 2% off, and PBEsol and RPBE 3 to 4% too low."], "members": [{"member": "+2", "note": "In r²SCAN it lies 169% above the host's phonon bands. The light atom with the largest share is N (51%), which is nearest to N at 1.26 Å and La at 2.70 Å.", "r²SCAN": 1482.0, "HSE06": 1553.0, "PBEsol": 1472.0, "RPBE": 1448.0}, {"member": "+3", "note": "In r²SCAN it lies 241% above the host's phonon bands. The light atom with the largest share is N (50%), which is nearest to N at 1.18 Å and La at 2.59 Å.", "r²SCAN": 1884.0, "HSE06": 1982.0, "PBEsol": 1840.0, "RPBE": 1822.0}, {"member": "+4", "note": "In r²SCAN it lies 308% above the host's phonon bands. The light atom with the largest share is N (50%), which is nearest to N at 1.11 Å and La at 2.70 Å.", "r²SCAN": 2251.0, "HSE06": 2409.0, "PBEsol": 2171.0, "RPBE": 2154.0}], "agreement": {"margin": 10.0, "all methods": {"on_each_member's_sign": {"agree": 3, "disagree": 0}, "on_each_pair's_order": {"agree": 3, "disagree": 0}}, "HSE06 against r²SCAN": {"on_each_member's_sign": {"agree": 3, "disagree": 0}, "on_each_pair's_order": {"agree": 3, "disagree": 0}, "mean_difference": 109.0, "mean_absolute_difference_as_percent_of_the_mean_size": 5.8, "mean_absolute_difference_in_changes_between_members_as_percent_of_their_mean_size": 11.3}, "PBEsol against r²SCAN": {"on_each_member's_sign": {"agree": 3, "disagree": 0}, "on_each_pair's_order": {"agree": 3, "disagree": 0}, "mean_difference": -44.7, "mean_absolute_difference_as_percent_of_the_mean_size": 2.4, "mean_absolute_difference_in_changes_between_members_as_percent_of_their_mean_size": 9.1}, "RPBE against r²SCAN": {"on_each_member's_sign": {"agree": 3, "disagree": 0}, "on_each_pair's_order": {"agree": 3, "disagree": 0}, "mean_difference": -64.3, "mean_absolute_difference_as_percent_of_the_mean_size": 3.4, "mean_absolute_difference_in_changes_between_members_as_percent_of_their_mean_size": 8.2}}}]}